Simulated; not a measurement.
{"series": "Clusters of 5 Sb atoms", "what_changes": "the substrate", "about": "These values are gathered from the members' own records, and the series may have further members that aren't given here. A pair of members is compared in the methods that have both. The methods disagree on it if two put it in opposite orders, each by more than any stated margin, and it's otherwise too close to tell if one is within that margin. Signs are counted likewise. A percentage is null where the mean size is within the margin. Agreement between methods doesn't show that they're right.", "quantities": [{"quantity": "heaped less flat, for the whole cluster (positive if flat is lower), in eV", "methods_and_checks": ["Slab DFT in our DFT code, on the lowest flat and heaped clusters that a search with learned potentials and DFT found. Each semilocal method relaxed those, and any hybrid's or VASP's values are single points. A positive binding is a gain. One that breaks or much stretches a bond of the slab counts as reacted, and is used only where no other was found, or where most clusters react. A cluster is heaped if an atom sits on top of others, or stands over 1.2 Å above one and clearly further from the slab, so an upright one counts. Any other is called flat, and can be tilted, puckered or even three-dimensional. Either may be a saddle. This method missed our own marks against measurements. In r²SCAN+rVV10, dimers' binding on metals had a median error of 47% (0.09 eV; always guessing the measured median gives 34%), too strong in 6 of 14, with the right sign in 10 of 11 changes over 0.1 eV. Lone atoms' binding, nearly all on metals, had a median error of 26% (0.53 eV; always guessing the measured median gives 15%), too strong in 21 of 26, with the right sign in 48 of 62 changes over 0.1 eV. Whether the flat cluster of six is the lower gave the observed wetting in 50 of 59 pairs, and wrongly said 'wets' in 9 and 'does not wet' in 0, while guessing that metals alone are wetted gets 50. No nitride, silica or passivated face was among these. The search can miss a form's lowest cluster, and the slab, its mesh or a sheet's cell can be too small. A search of twice the effort from another seed, on 25 random pairs whose surface mostly stays intact, ended over 0.1 eV lower for 8 of 129 structures and as much higher for 1 (by at most 1.2 eV, or 11% of that one's binding against free atoms). It found 6 forms that the first hadn't, and missed 3. With a denser mesh (and a metal one layer thicker) or a wider sheet, the binding per atom of 12 clusters of four against free atoms moved by at most 0.09 eV (2%). Heaped less flat moved by at most 0.11 eV (10% of its mean size), but for one case whose new search missed the lowest heap, by 2.0 eV."], "members": [{"member": "4H-SiC(0001), with one H on each top Si atom", "note": "Its own record lists doubts.", "r²SCAN+rVV10": -0.98, "PBEsol": -1.08, "rev-vdW-DF2": -0.86}, {"member": "Ag(111)", "r²SCAN+rVV10": 0.92, "RPBE": 0.67, "PBEsol": 0.98}, {"member": "Al(111)", "r²SCAN+rVV10": 0.39, "RPBE": 0.3}, {"member": "Ir(111)", "note": "Its own record lists doubts.", "r²SCAN+rVV10": 3.38, "RPBE": 2.87, "PBEsol": 3.25}, {"member": "Pt(111)", "note": "Its own record lists doubts.", "r²SCAN+rVV10": 2.69, "RPBE": 2.14, "PBEsol": 2.34}, {"member": "Rh(111)", "note": "Its own record lists doubts.", "PBEsol": 3.0, "r²SCAN+rVV10": 3.24, "RPBE": 2.71}, {"member": "Ru(0001)", "note": "Its own record lists doubts.", "r²SCAN+rVV10": 3.23, "RPBE": 2.75, "PBEsol": 2.96}, {"member": "Ru(0001), with a full layer of H in fcc hollows", "note": "Its own record lists doubts.", "r²SCAN+rVV10": 1.66, "RPBE": 1.12, "PBEsol": 1.69}, {"member": "Ru(0001), with a quarter layer of O in hcp hollows (2×2)", "note": "Its own record lists doubts.", "r²SCAN+rVV10": 1.98, "RPBE": 1.38, "PBEsol": 2.11}, {"member": "Si(100)-(2×1), with one H on each dimer atom", "note": "Its flat form's atoms differ in height by 1.0 Å, so that form isn't a level layer. Its own record lists doubts.", "r²SCAN+rVV10": -1.08, "PBEsol": -1.19, "rev-vdW-DF2": -0.93}, {"member": "Si(111), with one CH₃ on each top Si atom", "note": "A cluster on top may be only metastable, and bindings can't be compared between metals here. Its own record lists doubts.", "r²SCAN+rVV10": -0.82, "PBEsol": -0.84, "rev-vdW-DF2": -0.67}, {"member": "Si(111), with one H on each top Si atom", "note": "Its own record lists doubts.", "r²SCAN+rVV10": -0.97, "PBEsol": -1.03, "rev-vdW-DF2": -0.85}, {"member": "Ta(110)", "r²SCAN+rVV10": 5.26, "RPBE": 4.53, "PBEsol": 4.93}, {"member": "TiN(111), with a full layer of F in the places of the next N", "note": "Its own record lists doubts.", "r²SCAN+rVV10": -0.82, "RPBE": -0.94, "PBEsol": -0.98}, {"member": "TiN(111), with a full layer of NH in the places of the next N", "note": "In RPBE a structure is from another search. Its own record lists doubts.", "r²SCAN+rVV10": 0.31, "RPBE": -0.13, "PBEsol": 0.05}, {"member": "TiN(111), with a full layer of O in the places of the next N", "note": "Its flat form's atoms differ in height by 0.9 Å, so that form isn't a level layer.", "r²SCAN+rVV10": -1.67, "PBEsol": -1.69}, {"member": "W(110), with half a layer of O in threefold hollows (2×1)", "note": "Its flat form's atoms differ in height by 1.1 Å, so that form isn't a level layer. Its own record lists doubts.", "r²SCAN+rVV10": 1.04, "RPBE": 0.7, "PBEsol": 1.02}, {"member": "bare CoSi₂(111), ending in a Si–Co–Si trilayer", "r²SCAN+rVV10": 0.5, "RPBE": 0.25}, {"member": "bare GaAs(110)", "note": "Its flat form's atoms differ in height by 0.9 Å, so that form isn't a level layer.", "r²SCAN+rVV10": -0.12, "PBEsol": -0.2, "rev-vdW-DF2": -0.19}, {"member": "bare GaN(10-10)", "note": "Its own record lists doubts.", "r²SCAN+rVV10": 1.05, "PBEsol": 1.03, "rev-vdW-DF2": 1.14}, {"member": "bare Ge(100), with buckled dimers (p(2×2))", "note": "Its own record lists doubts.", "r²SCAN+rVV10": 0.12, "PBEsol": 0.15, "rev-vdW-DF2": 0.13}, {"member": "bare InP(110)", "note": "Its flat form's atoms differ in height by 1.1 Å, so that form isn't a level layer.", "r²SCAN+rVV10": 0.05, "PBEsol": -0.05, "rev-vdW-DF2": -0.11}, {"member": "bare MgO(100)", "note": "Its flat form's atoms differ in height by 1.0 Å, so that form isn't a level layer. Its own record lists doubts.", "r²SCAN+rVV10": -0.46, "PBEsol": -0.53, "rev-vdW-DF2": -0.46}, {"member": "bare RuAl(110)", "note": "Its own record lists doubts.", "PBEsol": 1.71, "r²SCAN+rVV10": 2.0, "RPBE": 1.56}, {"member": "bare RuO₂(110)", "note": "Its own record lists doubts.", "PBEsol": 0.77, "r²SCAN+rVV10": 0.72, "RPBE": 0.56}, {"member": "bare Si(100), with buckled dimers (p(2×2))", "note": "In PBEsol and rev-vdW-DF2 its lone adatom is another, from a wider search. Its own record lists doubts.", "r²SCAN+rVV10": 0.63, "PBEsol": 0.31, "rev-vdW-DF2": 0.43}, {"member": "bare TaC(100)", "r²SCAN+rVV10": 0.53, "RPBE": 0.33, "PBEsol": 0.17}, {"member": "bare TiC(100)", "r²SCAN+rVV10": 1.21, "RPBE": 0.91, "PBEsol": 1.18}, {"member": "bare TiN(100)", "r²SCAN+rVV10": 0.54, "RPBE": 0.54, "PBEsol": 0.42}, {"member": "bare TiN(111), ending in Ti", "note": "Its own record lists doubts.", "PBEsol": 5.0, "r²SCAN+rVV10": 4.98, "RPBE": 4.49}, {"member": "bare ZrN(100)", "note": "Its flat form's atoms differ in height by 0.9 Å, so that form isn't a level layer. Its own record lists doubts.", "r²SCAN+rVV10": 0.78, "RPBE": 0.58, "PBEsol": 0.39}, {"member": "bare cubic TaN(100), distorted", "note": "In r²SCAN+rVV10 and RPBE its lone adatom is another, from a wider search. Its own record lists doubts.", "PBEsol": 0.73, "r²SCAN+rVV10": 0.71, "RPBE": 0.69}, {"member": "bare monoclinic HfO₂(-111)", "note": "In PBEsol its lone adatom is another, from a wider search.", "r²SCAN+rVV10": -0.12, "PBEsol": -0.38, "rev-vdW-DF2": -0.13}, {"member": "bare rutile TiO₂(110)", "note": "Its own record lists doubts.", "r²SCAN+rVV10": -0.68, "PBEsol": -0.91, "rev-vdW-DF2": -0.74}, {"member": "bare tetragonal W₂N(001), of the β-Mo₂N type", "note": "Its own record lists doubts.", "PBEsol": 4.02, "r²SCAN+rVV10": 4.18, "RPBE": 3.57}, {"member": "bare wurtzite ZnO(10-10)", "note": "Its flat form's atoms differ in height by 0.9 Å, so that form isn't a level layer.", "r²SCAN+rVV10": -0.04, "PBEsol": -0.01, "rev-vdW-DF2": -0.05}, {"member": "bare α-Al₂O₃(0001)", "note": "Its flat form's atoms differ in height by 1.2 Å, so that form isn't a level layer.", "r²SCAN+rVV10": 0.16, "PBEsol": 0.0, "rev-vdW-DF2": 0.14}, {"member": "bare β-Si₃N₄(0001)", "note": "Its own record lists doubts.", "r²SCAN+rVV10": 0.7, "PBEsol": 0.84, "rev-vdW-DF2": 0.82}, {"member": "graphene", "r²SCAN+rVV10": -0.86, "PBEsol": -1.02, "rev-vdW-DF2": -0.75}, {"member": "hydroxylated monoclinic HfO₂(-111), with 2.3 terminal OH and 2.3 bridging OH per nm²", "r²SCAN+rVV10": -1.58, "rev-vdW-DF2": -1.62}, {"member": "monolayer 1T-HfS₂", "note": "In PBEsol its lone adatom is another, from a wider search.", "r²SCAN+rVV10": -1.3, "PBEsol": -1.56, "rev-vdW-DF2": -1.32}, {"member": "monolayer 1T-PtSe₂", "note": "Its flat form's atoms differ in height by 1.1 Å, so that form isn't a level layer. Its own record lists doubts.", "r²SCAN+rVV10": -1.01, "PBEsol": -0.9, "rev-vdW-DF2": -0.8}, {"member": "monolayer 1T-SnS₂", "r²SCAN+rVV10": -1.4, "rev-vdW-DF2": -1.39}, {"member": "monolayer MoSe₂", "note": "In PBEsol its lone adatom is another, from a wider search. Its own record lists doubts.", "r²SCAN+rVV10": -0.93, "PBEsol": -1.03, "rev-vdW-DF2": -0.82}, {"member": "monolayer MoS₂", "r²SCAN+rVV10": -0.91, "PBEsol": -1.01, "rev-vdW-DF2": -0.79}, {"member": "monolayer MoTe₂", "r²SCAN+rVV10": -0.88, "PBEsol": -0.94, "rev-vdW-DF2": -0.76}, {"member": "monolayer WSe₂", "note": "Its own record lists doubts.", "r²SCAN+rVV10": -0.93, "PBEsol": -1.03, "rev-vdW-DF2": -0.81}, {"member": "monolayer WS₂", "note": "Its own record lists doubts.", "r²SCAN+rVV10": -0.96, "PBEsol": -1.08, "rev-vdW-DF2": -0.85}, {"member": "monolayer h-BN", "r²SCAN+rVV10": -2.13, "rev-vdW-DF2": -1.98}, {"member": "α-cristobalite SiO₂(101) with 2.4 OSiMe₃ and 2.4 OH per nm²", "note": "Its flat form's atoms differ in height by 1.4 Å, so that form isn't a level layer. Its heaped form reaches 2.9 Å deeper than the flat one, into the surface or a hollow of it, and so isn't a mound on top. Its own record lists doubts.", "r²SCAN+rVV10": -1.42, "PBEsol": -1.19, "rev-vdW-DF2": -1.18}, {"member": "α-cristobalite SiO₂(101) with 4.9 F per nm²", "note": "Its flat form's atoms differ in height by 1.4 Å, so that form isn't a level layer.", "r²SCAN+rVV10": -1.08, "PBEsol": -1.1, "rev-vdW-DF2": -0.96}, {"member": "α-cristobalite SiO₂(101) with 4.9 single silanols per nm²", "note": "Its flat form's atoms differ in height by 2.0 Å, so that form isn't a level layer.", "r²SCAN+rVV10": -0.99, "PBEsol": -1.03, "rev-vdW-DF2": -0.89}], "agreement": {"margin": 0.05, "PBEsol against r²SCAN+rVV10": {"on_each_member's_sign": {"agree": 43, "disagree": 0, "too_close_to_tell": 4}, "on_each_pair's_order": {"agree": 1001, "disagree": 13, "too_close_to_tell": 67}, "mean_difference": -0.101, "mean_absolute_difference_as_percent_of_the_mean_size": 10.6, "mean_absolute_difference_in_changes_between_members_as_percent_of_their_mean_size": 8.8}, "rev-vdW-DF2 against r²SCAN+rVV10": {"on_each_member's_sign": {"agree": 27, "disagree": 0, "too_close_to_tell": 2}, "on_each_pair's_order": {"agree": 363, "disagree": 3, "too_close_to_tell": 40}, "mean_difference": 0.0583, "mean_absolute_difference_as_percent_of_the_mean_size": 11.8, "mean_absolute_difference_in_changes_between_members_as_percent_of_their_mean_size": 14.2}, "RPBE against r²SCAN+rVV10": {"on_each_member's_sign": {"agree": 21, "disagree": 1}, "on_each_pair's_order": {"agree": 215, "disagree": 1, "too_close_to_tell": 15}, "mean_difference": -0.357, "mean_absolute_difference_as_percent_of_the_mean_size": 19.1, "mean_absolute_difference_in_changes_between_members_as_percent_of_their_mean_size": 13.3}}}, {"quantity": "binding per atom, against lone adatoms, in eV", "methods_and_checks": ["Slab DFT in our DFT code, on the lowest flat and heaped clusters that a search with learned potentials and DFT found. Each semilocal method relaxed those, and any hybrid's or VASP's values are single points. A positive binding is a gain. One that breaks or much stretches a bond of the slab counts as reacted, and is used only where no other was found, or where most clusters react. A cluster is heaped if an atom sits on top of others, or stands over 1.2 Å above one and clearly further from the slab, so an upright one counts. Any other is called flat, and can be tilted, puckered or even three-dimensional. Either may be a saddle. This method missed our own marks against measurements. In r²SCAN+rVV10, dimers' binding on metals had a median error of 47% (0.09 eV; always guessing the measured median gives 34%), too strong in 6 of 14, with the right sign in 10 of 11 changes over 0.1 eV. Lone atoms' binding, nearly all on metals, had a median error of 26% (0.53 eV; always guessing the measured median gives 15%), too strong in 21 of 26, with the right sign in 48 of 62 changes over 0.1 eV. Whether the flat cluster of six is the lower gave the observed wetting in 50 of 59 pairs, and wrongly said 'wets' in 9 and 'does not wet' in 0, while guessing that metals alone are wetted gets 50. No nitride, silica or passivated face was among these. The search can miss a form's lowest cluster, and the slab, its mesh or a sheet's cell can be too small. A search of twice the effort from another seed, on 25 random pairs whose surface mostly stays intact, ended over 0.1 eV lower for 8 of 129 structures and as much higher for 1 (by at most 1.2 eV, or 11% of that one's binding against free atoms). It found 6 forms that the first hadn't, and missed 3. With a denser mesh (and a metal one layer thicker) or a wider sheet, the binding per atom of 12 clusters of four against free atoms moved by at most 0.09 eV (2%). Heaped less flat moved by at most 0.11 eV (10% of its mean size), but for one case whose new search missed the lowest heap, by 2.0 eV."], "members": [{"member": "4H-SiC(0001), with one H on each top Si atom", "note": "Its own record lists doubts.", "r²SCAN+rVV10": 2.08, "PBEsol": 2.43, "rev-vdW-DF2": 2.21}, {"member": "Ag(111)", "r²SCAN+rVV10": 0.44, "RPBE": 0.41, "PBEsol": 0.44}, {"member": "Al(111)", "r²SCAN+rVV10": -0.2, "RPBE": -0.24, "PBEsol": -0.16}, {"member": "Ir(111)", "note": "Its own record lists doubts.", "r²SCAN+rVV10": -0.16, "RPBE": -0.18, "PBEsol": -0.15}, {"member": "Mo(110)", "note": "Its own record lists doubts.", "r²SCAN+rVV10": -0.2, "RPBE": -0.2, "PBEsol": -0.15}, {"member": "Pt(111)", "note": "Its own record lists doubts.", "r²SCAN+rVV10": -0.48, "RPBE": -0.47, "PBEsol": -0.43}, {"member": "Rh(111)", "note": "Its own record lists doubts.", "PBEsol": -0.05, "RPBE": -0.08}, {"member": "Ru(0001)", "note": "Its own record lists doubts.", "r²SCAN+rVV10": 0.0, "RPBE": -0.02, "PBEsol": 0.04}, {"member": "Ru(0001), with a full layer of H in fcc hollows", "note": "The lone adatom has pushed an H beneath the metal's top layer. So a binding against lone adatoms counts that gain for every one of them, and doesn't say how atoms bind when they meet on the intact surface. Its own record lists doubts.", "r²SCAN+rVV10": -0.18, "RPBE": -0.18, "PBEsol": -0.13}, {"member": "Ru(0001), with a quarter layer of O in hcp hollows (2×2)", "note": "Its own record lists doubts.", "r²SCAN+rVV10": -0.25, "RPBE": -0.32, "PBEsol": -0.21}, {"member": "Si(100)-(2×1), with one H on each dimer atom", "note": "Its flat form's atoms differ in height by 1.0 Å, so that form isn't a level layer. Its own record lists doubts.", "r²SCAN+rVV10": 2.01, "PBEsol": 1.67, "rev-vdW-DF2": 1.9}, {"member": "Si(111), with one CH₃ on each top Si atom", "note": "A cluster on top may be only metastable, and bindings can't be compared between metals here. Its own record lists doubts.", "r²SCAN+rVV10": 2.07, "PBEsol": 2.44, "rev-vdW-DF2": 2.21}, {"member": "Si(111), with one H on each top Si atom", "note": "Its own record lists doubts.", "r²SCAN+rVV10": 2.06, "PBEsol": 2.37, "rev-vdW-DF2": 2.18}, {"member": "Ta(110)", "r²SCAN+rVV10": 0.0, "RPBE": -0.02, "PBEsol": 0.05}, {"member": "Ti(0001)", "note": "Its own record lists doubts.", "PBEsol": -0.03}, {"member": "TiN(111), with a full layer of F in the places of the next N", "note": "Its own record lists doubts.", "r²SCAN+rVV10": 2.08, "RPBE": 1.96, "PBEsol": 2.46}, {"member": "TiN(111), with a full layer of NH in the places of the next N", "note": "In RPBE a structure is from another search. Its own record lists doubts.", "r²SCAN+rVV10": 1.83, "RPBE": 1.86, "PBEsol": 1.43}, {"member": "TiN(111), with a full layer of O in the places of the next N", "note": "Its flat form's atoms differ in height by 0.9 Å, so that form isn't a level layer.", "r²SCAN+rVV10": 1.81, "RPBE": 1.84, "PBEsol": 1.68}, {"member": "W(110)", "note": "Its own record lists doubts.", "r²SCAN+rVV10": -0.19, "RPBE": -0.19, "PBEsol": -0.14}, {"member": "W(110), with half a layer of O in threefold hollows (2×1)", "note": "Its flat form's atoms differ in height by 1.1 Å, so that form isn't a level layer. Its own record lists doubts.", "r²SCAN+rVV10": -0.3, "RPBE": -0.28, "PBEsol": -0.3}, {"member": "a free monolayer of MoS₂, with one top S in 16 missing", "note": "The lone adatom sits in the cell's one vacancy, so a binding against lone adatoms or smaller clusters sets one cluster on one vacancy against parts that each have their own. It's far weaker than the binding of an atom that arrives over the perfect sheet, and a negative value doesn't mean that the atoms repel. Its flat form's atoms differ in height by 1.0 Å, so that form isn't a level layer. Its own record lists doubts.", "r²SCAN+rVV10": -0.6, "PBEsol": -0.71, "rev-vdW-DF2": -0.59}, {"member": "bare CoSi₂(111), ending in a Si–Co–Si trilayer", "r²SCAN+rVV10": -0.4, "RPBE": -0.4}, {"member": "bare GaAs(110)", "note": "Its flat form's atoms differ in height by 0.9 Å, so that form isn't a level layer.", "r²SCAN+rVV10": 0.84, "PBEsol": 0.79, "rev-vdW-DF2": 0.76}, {"member": "bare GaN(10-10)", "note": "Its own record lists doubts.", "r²SCAN+rVV10": 0.98, "PBEsol": 1.11, "rev-vdW-DF2": 1.02}, {"member": "bare Ge(100), with buckled dimers (p(2×2))", "note": "Its own record lists doubts.", "r²SCAN+rVV10": 0.46, "PBEsol": 0.44, "rev-vdW-DF2": 0.31}, {"member": "bare InP(110)", "note": "Its flat form's atoms differ in height by 1.1 Å, so that form isn't a level layer.", "r²SCAN+rVV10": 0.75, "PBEsol": 0.77, "rev-vdW-DF2": 0.71}, {"member": "bare MgO(100)", "note": "Its flat form's atoms differ in height by 1.0 Å, so that form isn't a level layer. Its own record lists doubts.", "r²SCAN+rVV10": 1.62, "PBEsol": 1.79, "rev-vdW-DF2": 1.72}, {"member": "bare RuAl(110)", "note": "Its own record lists doubts.", "PBEsol": 0.05, "RPBE": 0.03}, {"member": "bare RuO₂(110)", "note": "Its own record lists doubts.", "PBEsol": 0.42, "r²SCAN+rVV10": 0.4, "RPBE": 0.53}, {"member": "bare Si(100), with buckled dimers (p(2×2))", "note": "In PBEsol and rev-vdW-DF2 its lone adatom is another, from a wider search. Its own record lists doubts.", "r²SCAN+rVV10": 0.42, "PBEsol": 0.28, "rev-vdW-DF2": 0.45}, {"member": "bare TaC(100)", "r²SCAN+rVV10": -0.27, "RPBE": -0.17, "PBEsol": -0.28}, {"member": "bare TiC(100)", "r²SCAN+rVV10": 0.54, "RPBE": 0.49, "PBEsol": 0.53}, {"member": "bare TiN(100)", "r²SCAN+rVV10": 0.19, "RPBE": 0.38, "PBEsol": 0.2}, {"member": "bare TiN(111), ending in Ti", "note": "Its own record lists doubts.", "PBEsol": 0.0, "RPBE": -0.07}, {"member": "bare ZrN(100)", "note": "Its flat form's atoms differ in height by 0.9 Å, so that form isn't a level layer. Its own record lists doubts.", "r²SCAN+rVV10": -0.12, "PBEsol": -0.1}, {"member": "bare cubic TaN(100), distorted", "note": "In r²SCAN+rVV10 and RPBE its lone adatom is another, from a wider search. Its own record lists doubts.", "PBEsol": 0.31, "r²SCAN+rVV10": 0.33, "RPBE": 0.44}, {"member": "bare monoclinic HfO₂(-111)", "note": "In PBEsol its lone adatom is another, from a wider search.", "r²SCAN+rVV10": 1.19, "PBEsol": 1.31, "rev-vdW-DF2": 1.26}, {"member": "bare rutile TiO₂(110)", "note": "Its own record lists doubts.", "r²SCAN+rVV10": 1.19, "PBEsol": 1.15, "rev-vdW-DF2": 1.07}, {"member": "bare tetragonal W₂N(001), of the β-Mo₂N type", "note": "Its own record lists doubts.", "PBEsol": -0.59, "r²SCAN+rVV10": -0.62, "RPBE": -0.58}, {"member": "bare wurtzite ZnO(10-10)", "note": "Its flat form's atoms differ in height by 0.9 Å, so that form isn't a level layer.", "r²SCAN+rVV10": 0.91, "PBEsol": 1.05, "rev-vdW-DF2": 0.89}, {"member": "bare α-Al₂O₃(0001)", "note": "Its flat form's atoms differ in height by 1.2 Å, so that form isn't a level layer.", "r²SCAN+rVV10": 1.38, "PBEsol": 1.52, "rev-vdW-DF2": 1.36}, {"member": "bare β-Si₃N₄(0001)", "note": "Its own record lists doubts.", "r²SCAN+rVV10": 0.61, "PBEsol": 0.62, "rev-vdW-DF2": 0.64}, {"member": "graphene", "r²SCAN+rVV10": 2.06, "PBEsol": 2.44, "rev-vdW-DF2": 2.2}, {"member": "hydroxylated monoclinic HfO₂(-111), with 2.3 terminal OH and 2.3 bridging OH per nm²", "r²SCAN+rVV10": 1.45, "PBEsol": 1.68, "rev-vdW-DF2": 1.51}, {"member": "hydroxylated α-Al₂O₃(0001), with 15.3 bridging OH per nm²", "r²SCAN+rVV10": 1.82, "PBEsol": 1.93, "rev-vdW-DF2": 1.8}, {"member": "monolayer 1T-HfS₂", "note": "In PBEsol its lone adatom is another, from a wider search.", "r²SCAN+rVV10": 1.85, "PBEsol": 1.66, "rev-vdW-DF2": 1.75}, {"member": "monolayer 1T-PtSe₂", "note": "Its flat form's atoms differ in height by 1.1 Å, so that form isn't a level layer. Its own record lists doubts.", "r²SCAN+rVV10": 1.7, "PBEsol": 1.73, "rev-vdW-DF2": 1.67}, {"member": "monolayer 1T-SnS₂", "r²SCAN+rVV10": 1.55, "PBEsol": 1.13, "rev-vdW-DF2": 1.06}, {"member": "monolayer MoSe₂", "note": "In PBEsol its lone adatom is another, from a wider search. Its own record lists doubts.", "r²SCAN+rVV10": 2.01, "PBEsol": 2.23, "rev-vdW-DF2": 2.11}, {"member": "monolayer MoS₂", "r²SCAN+rVV10": 1.99, "PBEsol": 2.06, "rev-vdW-DF2": 1.93}, {"member": "monolayer MoTe₂", "r²SCAN+rVV10": 1.88, "PBEsol": 1.97, "rev-vdW-DF2": 1.86}, {"member": "monolayer WSe₂", "note": "Its own record lists doubts.", "r²SCAN+rVV10": 2.02, "PBEsol": 2.3, "rev-vdW-DF2": 2.12}, {"member": "monolayer WS₂", "note": "Its own record lists doubts.", "r²SCAN+rVV10": 2.03, "PBEsol": 2.33, "rev-vdW-DF2": 2.13}, {"member": "monolayer h-BN", "r²SCAN+rVV10": 2.07, "PBEsol": 2.44, "rev-vdW-DF2": 2.2}, {"member": "α-cristobalite SiO₂(101) with 2.4 OSiMe₃ and 2.4 OH per nm²", "note": "In r²SCAN+rVV10 the lone adatom has sunk into the surface, while 4 of the 5 atoms of the cluster that the energies use lie over 1.5 Å higher. So its bindings against lone adatoms include the cost of bringing those up, and don't say how atoms bind when they meet on top of the surface. Its flat form's atoms differ in height by 1.4 Å, so that form isn't a level layer. Its heaped form reaches 2.9 Å deeper than the flat one, into the surface or a hollow of it, and so isn't a mound on top. Its own record lists doubts.", "r²SCAN+rVV10": 2.0, "PBEsol": 2.46, "rev-vdW-DF2": 2.14}, {"member": "α-cristobalite SiO₂(101) with 4.9 F per nm²", "note": "Its flat form's atoms differ in height by 1.4 Å, so that form isn't a level layer.", "r²SCAN+rVV10": 2.06, "PBEsol": 2.45, "rev-vdW-DF2": 2.2}, {"member": "α-cristobalite SiO₂(101) with 4.9 single silanols per nm²", "note": "Its flat form's atoms differ in height by 2.0 Å, so that form isn't a level layer.", "r²SCAN+rVV10": 2.06, "PBEsol": 2.46, "rev-vdW-DF2": 2.2}, {"member": "β-Si₃N₄(10-10) with 4.5 NH₂ and 4.5 NH per nm²", "r²SCAN+rVV10": 1.87, "PBEsol": 1.96, "rev-vdW-DF2": 1.85}]}]}